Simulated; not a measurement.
{"material": "P6/mmm SrPd₅(0001) on P6₃/mmc Na₃Sb(0001)", "family": "metals on semiconductors and insulators", "design": {"substrate": "Na3Sb", "film": "SrPd5", "fit": 1}, "method": "One abrupt interface between two stoichiometric slabs in vacuum, at 0 K, with the film strained to the substrate. Indices are on the axes of each space group's standard setting. Each crystal was relaxed beforehand in r²SCAN+rVV10 in VASP. The learned potential PET-MAD ranked its faces and endings, and with D3 chose the arrangement, and but for magnetic metals and some other magnets set the film's thinning and inner displacements and each slab's far face, which DFT holds as they are. r²SCAN+rVV10 in our DFT code (PAW, 480 eV, dipole correction) relaxed up to 6 Å on each side of the interface, and the same atoms of each slab alone, for up to three pairs of endings. The values are those of the pair with the highest work of separation less the cost of its two cuts, which is the potential's less what the bare slabs gain in DFT. Band edges are those of the unstrained bulk crystals in HSE06, plus any spin–orbit shift from r²SCAN in VASP, lined up by the atoms' potentials in each slab's middle, and followed to the interface along any field there.", "check_against_measurements": {"summary": "The barriers were compared with published measurements on 249 pairs, whatever face was measured and with a pair's two barriers related by its measured gap, and were 0.45 eV off for electrons and 0.53 for holes (root mean square), with the largest misses on wide gaps. Their differences between two substrates under one metal beat predicting none, though for electrons only narrowly without the gaps of over 5 eV, but those between two metals on one substrate didn't: they were 0.44 eV off against 0.38, though 70% of those measured at 0.2 eV or more had the right sign. The works were compared with those of 62 pairs, mostly from liquid drops on ceramics or glass and then raised by 28% (the median by which the solid metals' calculated surface energies exceed their liquids' measured surface tensions), and were 0.76 J/m² too high on average, most of all on nitrides, SiC and diamond, and their differences were worse than predicting none (1.04 against 0.54 J/m²). The dipole is unchecked. Where two metals' barriers were calculated to differ by 0.65 eV or more, the measured difference was typically a third of that, so a ranking of metals is the calculation's, and may not hold in real contacts. The 25 electron barriers that were calculated at 0.6 eV or less, with 1.5 eV or more for holes, were 0.5 eV too low on average. About a fifth of the library was added after this comparison: most of its magnets, ordered alloys and semimetals, every crystal of over 24 atoms, and those with Pr, Nd or a noble gas. Eleven electron barriers with those metals, seven of them Cr's, were then 0.77 eV off, or 0.43 without Cr on BN, which was 2.2 eV too low. Three more were stopped unfinished.", "properties": {"electron barrier": {"bar": "missed, with an error in a change of substrate of 0.63 eV, against a bar of 0.40 and 1.31 for predicting no change", "least_change_taken_as_resolved": "0.65 eV"}, "hole barrier": {"bar": "missed, with an error in a change of substrate of 0.80 eV, against a bar of 0.40 and 1.71 for predicting no change", "least_change_taken_as_resolved": "0.8 eV"}}, "failed": {"a barrier's change between two metals on one substrate": "an error of 0.44 eV, against a bar of 0.40 and 0.38 for predicting no change", "work of separation": "an error in a change of 1.04 J/m², against a bar of 0.45 and 0.54 for predicting no change"}}, "known_limit": "Against measurements of liquid metals on crystals with a gap, this method's works of separation did worse than predicting no change. They are those of ideal, clean faces, and can be many times the measured ones, above all on diamond, SiC and nitrides.", "warnings": ["Nothing tests how far the two crystals would react in time, or whether this interface could be grown. Other faces, endings or oxygen contents can give very different values."], "caution": "Some of these results are doubtful; see the notes after them.", "substrate": {"formula": "Na3Sb", "space_group": "P6_3/mmc", "lattice_lengths_A": [5.298, 5.298, 9.427], "face": "(0001)", "cells_in_the_ending": 1, "outer_planes_before_relaxing": "Na, NaSb at 1.6 Å", "on_the_relaxed_bare_face": "each element's outermost atom lies at a depth of 0.0 Å for Na and 1.4 Å for Sb", "hse06_gap_eV": 0.89, "r2scan_rvv10_gap_without_spin_orbit_coupling_eV": 0.99, "spin_orbit_coupling_included": true, "bare_ionisation_energy_eV": 3.03, "bare_electron_affinity_eV": 2.14}, "film": {"formula": "SrPd5", "space_group": "P6/mmm", "lattice_lengths_A": [5.387, 5.387, 4.39], "face": "(0001)", "cells_in_the_ending": 1, "outer_planes_before_relaxing": "Pd₃, SrPd₂ at 2.2 Å", "on_the_relaxed_bare_face": "each element's outermost atom lies at a depth of 0.0 Å for Pd and 2.1 Å for Sr", "note": "The lattice lengths are the unstrained crystal's, and the bare levels the strained film's.", "bare_work_function_eV": 5.12}, "fit": "1 cell of SrPd₅(0001) on 1 of Na₃Sb(0001), with [2-1-10] along [11-20], in 24.3 Å² and 38 atoms; the film is strained by −1.7% and −1.7% in the plane and +1.6% along its normal", "values": {"electron_barrier_eV": -0.24, "hole_barrier_eV": 1.13, "work_of_separation_J_per_m2": 2.07, "shortest_distance_across_A": 2.8, "interface_dipole_eV": 3.22}, "standard_errors": {"electron_barrier_eV": 0.24, "hole_barrier_eV": 0.24, "interface_dipole_eV": 0.24}, "definitions": {"electron_barrier_eV": "The substrate's conduction edge less the Fermi level.", "hole_barrier_eV": "The Fermi level less the substrate's valence edge.", "work_of_separation_J_per_m2": "The energy to part the interface into two relaxed slabs, with the film still strained.", "shortest_distance_across_A": "The shortest distance between an atom of the substrate and one of the film.", "interface_dipole_eV": "How far joining raises the film's levels against the substrate's, from where a common vacuum level puts them.", "standard_errors": "Rough allowances for tied endings, a field in a slab, charge in r²SCAN's bands or a semimetal's gap on the k-mesh. They aren't statistical, and leave out the method's own error."}, "search": ["the learned potential PET-MAD, with D3's dispersion, relaxed 32 placings of 2 pairs of endings, and has a work of separation of 2.33 J/m² for this one", "Na₃Sb ends, before relaxing and in one cell of its face, in Na, NaSb at 1.6 Å", "SrPd₅ ends, before relaxing and in one cell of its face, in Pd₃, SrPd₂ at 2.2 Å"], "other_endings": ["in the same DFT with SrPd₅ ending in SrPd₂, Pd₃ at 2.2 Å, which ranks 0.96 J/m² behind: electron barrier −0.40 eV, hole barrier 1.29 eV, dipole +2.21 eV and work of separation 1.12 J/m², with a bare work function of 3.95 eV for SrPd₅ and Pd–Na nearest across (its joined cell's furthest atom, of Sr, moved 0.71 Å; less sure, for charge in r²SCAN's own bands and a negative barrier)"], "bonding": "shortest distance across 2.80 Å (Pd–Sb, the film's atom first); contacts within 1.17 times their covalent radii and 0.7 Å of both atoms' shortest: Pd–Sb 12.3 per nm² at 2.80–2.83 Å, Pd–Na 37.0 per nm² at 2.85–2.96 Å, Sr–Na 4.1 per nm² at 3.48 Å", "structure": {"cell_A": [[5.298, 0.0, 0.0], [-2.649, 4.588, 0.0], [0.0, 0.0, 48.0]], "symbols": "Na Na Sb Na Na Na Sb Na Na Na Sb Na Na Na Sb Na Na Na Sb Na Sr Pd Pd Pd Pd Pd Sr Pd Pd Pd Pd Pd Sr Pd Pd Pd Pd Pd", "substrate_atoms": 20, "positions_from_the_learned_potential_A": [[0.01, 3.06, 7.15], [0.0, 0.0, 8.7], [2.65, 1.53, 8.54], [0.0, 3.06, 10.21], [2.65, 1.53, 11.73], [0.0, 0.0, 13.3], [-0.0, 3.06, 13.3], [2.65, 1.53, 14.86], [-0.0, 3.06, 16.44], [0.0, 0.0, 18.01], [2.65, 1.53, 18.01], [-0.0, 3.06, 19.58], [2.65, 1.53, 21.16], [0.0, 0.0, 22.72], [-0.0, 3.06, 22.72], [2.65, 1.53, 24.26], [0.0, 3.07, 25.76], [-0.01, 0.02, 27.18], [2.64, 1.55, 27.43], [-0.01, 3.08, 28.68], [-0.01, 3.08, 40.57], [2.64, 1.55, 40.85], [-0.01, 0.02, 40.85], [2.64, 3.08, 38.61], [3.96, 0.78, 38.61], [1.31, 0.78, 38.61], [-0.01, 3.08, 36.35], [2.64, 1.55, 36.4], [5.29, 0.02, 36.41], [2.64, 3.08, 34.18], [3.97, 0.78, 34.19], [1.32, 0.78, 34.19], [-0.01, 3.07, 32.16], [2.64, 1.55, 31.97], [-0.01, 0.02, 31.93], [2.64, 3.08, 29.73], [3.97, 0.78, 29.73], [1.31, 0.78, 29.73]], "relaxed_positions_A": [[0.01, 3.06, 7.15], [0.0, 0.0, 8.7], [2.65, 1.53, 8.54], [0.0, 3.06, 10.21], [2.65, 1.53, 11.73], [0.0, 0.0, 13.3], [0.0, 3.06, 13.3], [2.65, 1.53, 14.86], [0.0, 3.06, 16.44], [0.0, 0.0, 18.01], [2.65, 1.53, 18.01], [0.0, 3.06, 19.58], [2.65, 1.53, 21.16], [0.0, 0.0, 22.72], [0.0, 3.06, 22.72], [2.64, 1.54, 24.3], [-0.0, 3.07, 25.78], [-0.02, 0.02, 27.26], [2.63, 1.55, 27.44], [-0.0, 3.07, 28.72], [-0.01, 3.08, 40.66], [2.64, 1.55, 40.94], [-0.01, 0.02, 40.94], [2.64, 3.07, 38.7], [3.97, 0.78, 38.7], [1.32, 0.78, 38.7], [-0.01, 3.07, 36.44], [2.64, 1.54, 36.49], [5.29, 0.01, 36.49], [2.65, 3.08, 34.27], [3.98, 0.78, 34.27], [1.32, 0.78, 34.27], [0.0, 3.07, 32.2], [2.66, 1.54, 32.06], [0.0, 0.01, 32.01], [2.65, 3.08, 29.79], [3.98, 0.77, 29.81], [1.32, 0.77, 29.79]], "largest_force_eV_per_A": 0.013}, "notes_on_the_results": {"warnings": ["The Fermi level has reached r²SCAN's own conduction band, whose carriers hold it back, so the barriers are less sure. The edges are read just behind the relaxed atoms.", "A negative barrier's size isn't reliable, since the edges were corrected after the charge had settled, and the k-mesh misses the band's extremum. It means that there is little or no barrier, and that the other is about the gap."]}, "run_times": ["structure search with the learned potential PET-MAD and D3 (38 atoms): 118 s on 16 vCPUs (AMD EPYC).", "r²SCAN+rVV10 potentials and edges of a bulk crystal in our DFT code (8 atoms): 9 s on 16 vCPUs (AMD EPYC).", "HSE06 band edges of a bulk crystal in our DFT code (8 atoms): 10 s on 16 vCPUs (AMD EPYC).", "r²SCAN+rVV10 relaxation of a slab in our DFT code, 5 runs (18 to 38 atoms): 19 to 108 s each on 16 vCPUs (AMD EPYC, Intel Xeon).", "r²SCAN+rVV10 single point of a slab in our DFT code, 5 runs (18 to 38 atoms): 28 to 69 s each on 16 vCPUs (AMD EPYC, Intel Xeon)."]}